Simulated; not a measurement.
{"series": "Selective deposition: each precursor on a layer of HCOOH [formic acid] on amorphous HfO₂ with 6.7 OH per nm²", "what_changes": "the precursor", "about": "These values are gathered from the members' own records, and the series may have further members that aren't given here. A pair of members is compared in the methods that have both. The methods disagree on it if two put it in opposite orders, each by more than any stated margin, and it's otherwise too close to tell if one is within that margin. Signs are counted likewise. A percentage is null where the mean size is within the margin. Agreement between methods doesn't show that they're right.", "quantities": [{"quantity": "the whole precursor's adsorption energy on the full layer, in eV", "methods_and_checks": ["Plane-wave PAW DFT on slabs in the DFT code. Learned potentials proposed the structures, r²SCAN+rVV10 converged them, and any other method is a single point on those. Energies have no zero-point terms. Each member has the fastest of its searched reactions, by transition-state theory at 250 °C and 10 Pa, so the sort can change along the series. A product can fall back until its by-product leaves, or until a further step uses it up, which is assumed to take a second. An H atom that splits off an arriving molecule on a metal is assumed not to return. The layer is one packing in a small periodic cell, on an ideal slab, and a missing molecule repeats in every cell. A real layer has a range of gaps, and boundaries and dirt, and can spread aside to make room. A co-reactant can also change it, as by hydrolysing a silane's remaining ligands. So these numbers don't say whether a real film grows. No barrier in a layer has been checked against a measurement. Forty cases on layers were searched again, from another seed and with twice the effort. In r²SCAN+rVV10, 76 bound states moved by 0.06 eV on average (5% of the binding), and three were lower by 0.2 to 0.9 eV. 126 reactions' tops moved by 0.15 eV (13% of their mean distance from the gas's level): 12 were lower by 0.2 to 1.3 eV, and 14 higher by 0.2 to 1.0. So the fastest rate at 250 °C moved over a hundredfold on 17 of 75 faces. Both searches share their potentials and their rules for sites, and can miss the same path. These are calculated steps on ideal slabs, and no forecast of whether or where a film grows, even where the methods agree. A rule that we built on such steps called 22 of 50 published cases of selective deposition rightly (44%), where always saying “no selectivity” gets 25."], "members": [{"member": "HfCl₄ [hafnium tetrachloride]", "r²SCAN+rVV10": -1.28, "rev-vdW-DF2": -1.03, "optB88-vdW": -1.23, "HSE06-D3(BJ)": -1.33, "ωB97M-V": -1.35}]}, {"quantity": "the whole precursor's adsorption energy on the layer with one molecule missing, in eV", "methods_and_checks": ["Plane-wave PAW DFT on slabs in the DFT code. Learned potentials proposed the structures, r²SCAN+rVV10 converged them, and any other method is a single point on those. Energies have no zero-point terms. Each member has the fastest of its searched reactions, by transition-state theory at 250 °C and 10 Pa, so the sort can change along the series. A product can fall back until its by-product leaves, or until a further step uses it up, which is assumed to take a second. An H atom that splits off an arriving molecule on a metal is assumed not to return. The layer is one packing in a small periodic cell, on an ideal slab, and a missing molecule repeats in every cell. A real layer has a range of gaps, and boundaries and dirt, and can spread aside to make room. A co-reactant can also change it, as by hydrolysing a silane's remaining ligands. So these numbers don't say whether a real film grows. No barrier in a layer has been checked against a measurement. Forty cases on layers were searched again, from another seed and with twice the effort. In r²SCAN+rVV10, 76 bound states moved by 0.06 eV on average (5% of the binding), and three were lower by 0.2 to 0.9 eV. 126 reactions' tops moved by 0.15 eV (13% of their mean distance from the gas's level): 12 were lower by 0.2 to 1.3 eV, and 14 higher by 0.2 to 1.0. So the fastest rate at 250 °C moved over a hundredfold on 17 of 75 faces. Both searches share their potentials and their rules for sites, and can miss the same path. These are calculated steps on ideal slabs, and no forecast of whether or where a film grows, even where the methods agree. A rule that we built on such steps called 22 of 50 published cases of selective deposition rightly (44%), where always saying “no selectivity” gets 25."], "members": [{"member": "HfCl₄ [hafnium tetrachloride]", "r²SCAN+rVV10": -1.33, "rev-vdW-DF2": -1.08, "optB88-vdW": -1.27, "HSE06-D3(BJ)": -1.38, "ωB97M-V": -1.38}]}, {"quantity": "the energy of the fastest reaction's top on the layer with one molecule missing, from the reactants, in eV"}]}